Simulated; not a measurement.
{"series": "A film of polar (Pca2₁) Hf₀.₅Zr₀.₅O₂ (001), 8 cation planes thick, at the polar bulk's lattice, between two like electrodes, polarised upwards, with one added O atom between cation planes 5 and 6", "what_changes": "both electrodes", "about": "These values are gathered from the members' own records, and the series may have further members that aren't given here. A pair of members is compared in the methods that have both. The methods disagree on it if two put it in opposite orders, each by more than any stated margin, and it's otherwise too close to tell if one is within that margin. Signs are counted likewise. A percentage is null where the mean size is within the margin. Agreement between methods doesn't show that they're right.", "quantities": [{"quantity": "the energy to make the defect, in eV, against half of O₂", "methods_and_checks": ["Each is a shorted, periodic stack at 0 K, relaxed in r²SCAN+rVV10 in VASP from one domain, with interfaces that the learned potential PET-MAD proposed. The other methods are single points on that structure. The electrodes are strained onto the film, by amounts and in cells that can differ between members. An alloy is one ordered arrangement. A stack with an electrode of pure Fe, Co or Ni has collinear spin, and any other has no spin, even if it's magnetic. A defect can trade electrons with the electrodes, and a charged one is then a sheet of charge, which can cost more than a dilute one would. These energies have no measured values to be checked against. Faces of nearly the same energy can have very different barriers, and the search can miss a lower one. Between HfO₂, Hf₀.₅Zr₀.₅O₂ and ZrO₂ on one electrode, beyond the usual shift between those films, 30% of the barriers differed by over 0.25 eV (14% of their mean), and the worst by 2.5 eV, which can reverse the change on switching. So such a difference may come from the face that was found, and not from the film or electrode."], "members": [{"member": "Mo(110)", "note": "There is one in 79 Å², and the atom is 12.1 Å above the bottom cation plane. Its cell has 79 Å², with an electrode strained by up to 3%. It has doubts on large moves of the atoms near its defect and a change in the film itself.", "r²SCAN+rVV10": -1.89, "PBEsol": -1.7, "LDA": -2.17, "RPBE": -1.14}, {"member": "Ti-ended TiN(111)", "note": "There is one in 79 Å², and the atom is 12.2 Å above the bottom cation plane. Its cell has 79 Å², with an electrode strained by up to 1%. It has doubts on a distorted electrode, large moves of the atoms near its defect and a change in the film itself.", "r²SCAN+rVV10": -4.08, "PBEsol": -3.5, "LDA": -3.74, "RPBE": -3.37}, {"member": "W(110)", "note": "There is one in 79 Å², and the atom is 12.0 Å above the bottom cation plane. Its cell has 79 Å², with an electrode strained by up to 2%. It has doubts on large moves of the atoms near its defect and a change in the film itself.", "r²SCAN+rVV10": -1.14, "PBEsol": -0.99, "LDA": -1.43, "RPBE": -0.47}], "agreement": {"margin": 0.05, "all methods": {"on_each_member's_sign": {"agree": 3, "disagree": 0}, "on_each_pair's_order": {"agree": 3, "disagree": 0}}, "PBEsol against r²SCAN+rVV10": {"on_each_member's_sign": {"agree": 3, "disagree": 0}, "on_each_pair's_order": {"agree": 3, "disagree": 0}, "mean_difference": 0.307, "mean_absolute_difference_as_percent_of_the_mean_size": 12.9, "mean_absolute_difference_in_changes_between_members_as_percent_of_their_mean_size": 14.6}, "LDA against r²SCAN+rVV10": {"on_each_member's_sign": {"agree": 3, "disagree": 0}, "on_each_pair's_order": {"agree": 3, "disagree": 0}, "mean_difference": -0.0767, "mean_absolute_difference_as_percent_of_the_mean_size": 12.8, "mean_absolute_difference_in_changes_between_members_as_percent_of_their_mean_size": 21.4}, "RPBE against r²SCAN+rVV10": {"on_each_member's_sign": {"agree": 3, "disagree": 0}, "on_each_pair's_order": {"agree": 3, "disagree": 0}, "mean_difference": 0.71, "mean_absolute_difference_as_percent_of_the_mean_size": 30.0, "mean_absolute_difference_in_changes_between_members_as_percent_of_their_mean_size": 2.7}}}]}